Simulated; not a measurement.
{"material": "Fd-3m Ge(110) on P4₁2₁2 MgAs₄(100)", "family": "junctions of semiconductors and insulators", "design": {"substrate": "MgAs4", "film": "Ge", "fit": 1}, "method": "One abrupt interface between two stoichiometric slabs in vacuum, at 0 K, with the film strained to the substrate. Indices are on the axes of each space group's standard setting. Each crystal was relaxed beforehand in r²SCAN+rVV10 in VASP. The learned potential PET-MAD ranked its faces and endings, and with D3 chose the arrangement, and but for magnetic metals and some other magnets set the film's thinning and inner displacements and each slab's far face, which DFT holds as they are. r²SCAN+rVV10 in our DFT code (PAW, 480 eV, dipole correction) relaxed up to 6 Å on each side of the interface, and the same atoms of each slab alone, for up to three pairs of endings. The values are those of the pair with the highest work of separation less the cost of its two cuts, which is the potential's less what the bare slabs gain in DFT. Band edges are those of the unstrained bulk crystals in HSE06, plus any spin–orbit shift, lined up by the atoms' potentials in each slab's middle, and followed to the interface along any field there. The spin–orbit shifts of MgAs₄ and Ge are from r²SCAN in VASP. A bare slab's levels follow its field only until a band edge reaches the Fermi level, but the dipole follows it all the way, as the joined cell's levels do.", "check_against_measurements": {"summary": "The valence offsets were compared with published measurements on 103 pairs, whatever face was measured, and the conduction offsets on 40, many of them derived from measured gaps. They were 0.91 and 0.93 eV off (root mean square). Half of the valence offsets were within 0.38 eV, but 19 missed by over 1 eV, and the worst by 3.9 eV. Sorted afterwards, those with a face that is said to be made neutral by a partly filled plane, or with a warning of a field, did no better than predicting no change, and those with a gap of over 6 eV were about 1.2 eV off. The work and the dipole are unchecked. About a fifth of the library was added after this comparison: most of its magnets, ordered alloys and semimetals, every crystal of over 24 atoms, and those with Pr, Nd or a noble gas.", "properties": {"valence offset": {"bar": "missed, with a mean error in a change of 0.92 eV, against a bar of 0.35 and 1.76 for predicting no change", "least_change_taken_as_resolved": "0.95 eV"}, "conduction offset": {"bar": "missed, with a mean error in a change of 0.70 eV, against a bar of 0.35 and 1.42 for predicting no change", "least_change_taken_as_resolved": "0.95 eV"}}}, "known_limit": "Our DFT code often warns that a k-mesh, which is shifted off Γ, lacks the crystal's symmetry. For 107 bulk crystals with that warning, the HSE06 gaps were within 0.1 eV of VASP's. Its effect on the slabs is untested.", "warnings": ["Nothing tests how far the two crystals would react in time, or whether this interface could be grown. Other faces, endings or oxygen contents can give very different values."], "caution": "Some of these results are doubtful; see the notes after them.", "substrate": {"formula": "MgAs4", "space_group": "P4_12_12", "lattice_lengths_A": [5.401, 5.401, 15.846], "face": "(100)", "cells_in_the_ending": 1, "outer_planes_before_relaxing": "Mg, As at 0.9 Å, As₂ at 1.5 Å, As at 2.0 Å (the cut goes through a plane of As₃, and leaves it partly filled, with As)", "on_the_relaxed_bare_face": "each element's outermost atom lies at a depth of 0.0 Å for As and 0.2 Å for Mg", "hse06_gap_eV": 1.4, "r2scan_rvv10_gap_without_spin_orbit_coupling_eV": 1.08, "spin_orbit_coupling_included": true, "bare_ionisation_energy_eV": 4.85, "bare_electron_affinity_eV": 3.45}, "film": {"formula": "Ge", "space_group": "Fd-3m", "lattice_lengths_A": [5.658, 5.658, 5.658], "face": "(110)", "cells_in_the_ending": 1, "outer_planes_before_relaxing": "Ge₂, Ge₂ at 2.0 Å", "note": "The lattice lengths are the unstrained crystal's, and the bare levels the strained film's.", "hse06_gap_eV": 0.67, "r2scan_rvv10_gap_without_spin_orbit_coupling_eV": 0.44, "spin_orbit_coupling_included": true, "bare_ionisation_energy_eV": null, "bare_electron_affinity_eV": null}, "fit": "4 cells of Ge(110) on 1 of MgAs₄(100), with [001] along [010], in 85.6 Å² and 186 atoms; the film is strained by −1.0% and −4.5% in the plane and +2.4% along its normal", "values": {"valence_offset_eV": 0.45, "conduction_offset_eV": -0.28, "work_of_separation_J_per_m2": 1.1, "shortest_distance_across_A": 2.43, "interface_dipole_eV": 0.24, "alignment": "straddling (type I), with the lower conduction edge in Ge and the higher valence edge in Ge"}, "standard_errors": {}, "definitions": {"valence_offset_eV": "The film's valence edge less the substrate's.", "conduction_offset_eV": "The film's conduction edge less the substrate's.", "work_of_separation_J_per_m2": "The energy to part the interface into two relaxed slabs, with the film still strained.", "shortest_distance_across_A": "The shortest distance between an atom of the substrate and one of the film.", "interface_dipole_eV": "How far joining raises the film's levels against the substrate's, from where a common vacuum level puts them."}, "search": ["the learned potential PET-MAD, with D3's dispersion, relaxed 32 placings of 2 pairs of endings, and has a work of separation of 1.15 J/m² for this one", "MgAs₄ ends, before relaxing and in one cell of its face, in Mg, As at 0.9 Å, As₂ at 1.5 Å, As at 2.0 Å (the cut goes through a plane of As₃, and leaves it partly filled, with As)", "Ge ends, before relaxing and in one cell of its face, in Ge₂, Ge₂ at 2.0 Å", "the far face of Ge, away from the interface, is capped with hydrogen, which the count of atoms includes"], "other_endings": ["in the same DFT with MgAs₄ ending in Mg, As at 1.1 Å, As at 1.5 Å, As at 2.0 Å (the cut goes through a plane of As₂, and leaves it partly filled, with As), which ranks 0.42 J/m² behind: valence offset +0.62 eV, conduction offset −0.11 eV and work of separation 0.63 J/m², with a bare ionisation energy of 5.11 eV for MgAs₄ and Ge–As nearest across (its joined cell's furthest atom, of Mg, moved 1.24 Å; less sure, for a field in a slab, next to no gap in the joined cell, states deep in a bare slab's gap and a rearranged joined cell)"], "bonding": "shortest distance across 2.43 Å (Ge–As, the film's atom first); contacts within 1.17 times their covalent radii and 0.7 Å of both atoms' shortest: Ge–As 4.7 per nm² at 2.43–2.54 Å, Ge–Mg 1.2 per nm² at 2.57 Å", "structure": {"cell_A": [[5.401, 0.0, 0.0], [0.0, 15.846, 0.0], [0.0, 0.0, 61.44]], "symbols": "Mg As As As As Mg As As As As As As As As Mg Mg As As As As As As As As Mg Mg As As As As As As As As Mg Mg As As As As As As As As Mg Mg As As As As As As As As Mg Mg As As As As As As As As Mg Mg As As As As As As As As Mg Mg As As As As As As As As Mg As As As As Mg Ge Ge Ge Ge Ge Ge Ge Ge Ge Ge Ge Ge Ge Ge Ge Ge Ge Ge Ge Ge Ge Ge H H Ge Ge Ge Ge Ge Ge Ge Ge Ge Ge Ge Ge Ge Ge Ge Ge Ge Ge Ge Ge Ge Ge H H Ge Ge Ge Ge Ge Ge Ge Ge Ge Ge Ge Ge Ge Ge Ge Ge Ge Ge Ge Ge Ge Ge H H Ge Ge Ge Ge Ge Ge Ge Ge Ge Ge Ge Ge Ge Ge Ge Ge Ge Ge Ge Ge Ge Ge H H", "substrate_atoms": 90, "positions_from_the_learned_potential_A": [[1.71, 11.59, 7.05], [3.16, 13.8, 6.85], [0.35, 0.22, 8.09], [2.86, 9.39, 7.57], [4.82, 12.49, 8.05], [1.17, 8.07, 9.11], [2.42, 14.98, 8.86], [5.26, 2.16, 9.22], [3.48, 10.89, 9.39], [4.89, 5.96, 9.53], [0.49, 13.81, 9.83], [1.85, 3.29, 10.08], [0.07, 10.02, 10.47], [3.17, 7.16, 10.74], [4.32, 0.04, 10.83], [1.68, 11.9, 11.46], [0.38, 4.74, 11.44], [2.81, 1.98, 11.88], [4.46, 8.67, 12.19], [3.26, 13.89, 12.33], [2.16, 5.94, 12.58], [0.95, 0.75, 12.81], [2.58, 9.9, 12.99], [5.04, 12.63, 13.4], [3.77, 3.96, 13.52], [1.07, 7.92, 14.09], [2.34, 15.1, 14.21], [5.28, 1.98, 14.61], [3.65, 11.14, 14.79], [4.86, 5.94, 15.03], [0.54, 13.87, 15.28], [1.75, 3.22, 15.51], [0.12, 9.9, 15.69], [3.06, 7.18, 16.1], [4.33, 0.0, 16.22], [1.63, 11.88, 16.79], [0.36, 4.71, 16.91], [2.82, 1.98, 17.31], [4.45, 8.67, 17.49], [3.24, 13.86, 17.73], [2.16, 5.94, 17.98], [0.95, 0.75, 18.21], [2.58, 9.9, 18.39], [5.04, 12.63, 18.8], [3.77, 3.96, 18.92], [1.07, 7.92, 19.49], [2.34, 15.1, 19.61], [5.28, 1.98, 20.01], [3.65, 11.14, 20.19], [4.86, 5.94, 20.43], [0.54, 13.87, 20.68], [1.75, 3.22, 20.91], [0.12, 9.9, 21.09], [3.06, 7.18, 21.5], [4.33, 0.0, 21.62], [1.63, 11.88, 22.19], [0.36, 4.71, 22.31], [2.82, 1.98, 22.71], [4.45, 8.67, 22.89], [3.24, 13.86, 23.13], [2.16, 5.94, 23.38], [0.95, 0.75, 23.61], [2.58, 9.9, 23.79], [5.04, 12.63, 24.2], [3.77, 3.96, 24.32], [1.07, 7.92, 24.89], [2.34, 15.1, 25.01], [5.28, 1.98, 25.41], [3.65, 11.14, 25.59], [4.78, 5.98, 25.78], [0.58, 13.82, 26.07], [1.74, 3.25, 26.23], [0.08, 9.86, 26.53], [2.97, 7.22, 26.89], [4.4, 15.8, 26.97], [1.67, 11.74, 27.65], [0.37, 4.76, 27.62], [2.76, 1.96, 28.01], [4.44, 8.56, 28.32], [3.33, 13.7, 28.4], [1.94, 6.15, 28.81], [0.84, 0.73, 28.81], [2.67, 9.81, 29.41], [5.13, 12.56, 29.6], [3.63, 4.2, 29.24], [2.41, 15.2, 30.04], [4.71, 3.78, 31.54], [4.32, 10.64, 30.98], [0.41, 14.24, 31.19], [4.97, 1.11, 31.17], [2.81, 7.23, 53.4], [1.44, 5.25, 53.4], [0.12, 5.25, 51.36], [4.13, 7.23, 51.36], [2.82, 7.23, 49.32], [1.44, 5.25, 49.31], [0.12, 5.24, 47.27], [4.14, 7.23, 47.27], [2.82, 7.23, 45.22], [1.44, 5.24, 45.22], [0.12, 5.24, 43.18], [4.14, 7.23, 43.18], [2.82, 7.23, 41.13], [1.44, 5.24, 41.13], [0.12, 5.24, 39.08], [4.14, 7.23, 39.08], [2.81, 7.26, 36.97], [1.4, 5.31, 37.0], [0.0, 5.32, 34.98], [3.85, 7.23, 34.72], [2.74, 7.07, 32.25], [1.12, 5.11, 32.83], [3.79, 7.23, 54.59], [0.47, 5.25, 54.59], [2.81, 11.19, 53.4], [1.44, 9.21, 53.4], [0.12, 9.21, 51.36], [4.13, 11.19, 51.36], [2.82, 11.19, 49.32], [1.44, 9.21, 49.31], [0.12, 9.21, 47.27], [4.14, 11.19, 47.27], [2.82, 11.19, 45.22], [1.44, 9.21, 45.22], [0.12, 9.21, 43.18], [4.14, 11.19, 43.18], [2.82, 11.19, 41.13], [1.44, 9.21, 41.13], [0.12, 9.21, 39.08], [4.14, 11.19, 39.08], [2.84, 11.14, 36.99], [1.36, 9.19, 36.97], [0.02, 9.13, 34.87], [4.15, 11.19, 34.89], [2.75, 11.15, 32.83], [1.38, 9.09, 32.82], [3.79, 11.19, 54.59], [0.47, 9.21, 54.59], [2.81, 15.15, 53.4], [1.44, 13.17, 53.4], [0.12, 13.17, 51.36], [4.13, 15.15, 51.36], [2.82, 15.15, 49.32], [1.44, 13.17, 49.31], [0.12, 13.17, 47.27], [4.14, 15.15, 47.27], [2.82, 15.15, 45.22], [1.44, 13.17, 45.22], [0.12, 13.17, 43.18], [4.14, 15.15, 43.18], [2.82, 15.15, 41.13], [1.44, 13.17, 41.13], [0.12, 13.17, 39.08], [4.14, 15.15, 39.08], [2.84, 15.15, 37.06], [1.48, 13.14, 37.06], [0.21, 13.17, 35.0], [4.31, 15.2, 35.14], [3.22, 15.29, 33.02], [1.72, 13.35, 33.05], [3.79, 15.16, 54.59], [0.47, 13.17, 54.59], [2.81, 3.27, 53.4], [1.44, 1.29, 53.4], [0.12, 1.29, 51.36], [4.13, 3.27, 51.36], [2.82, 3.27, 49.32], [1.44, 1.29, 49.31], [0.12, 1.28, 47.27], [4.14, 3.26, 47.27], [2.82, 3.26, 45.22], [1.44, 1.28, 45.22], [0.12, 1.28, 43.18], [4.14, 3.26, 43.18], [2.82, 3.26, 41.13], [1.44, 1.28, 41.13], [0.12, 1.28, 39.08], [4.14, 3.26, 39.08], [2.79, 3.31, 37.08], [1.48, 1.3, 37.08], [0.26, 1.36, 35.01], [4.14, 3.28, 35.09], [2.83, 3.34, 33.05], [1.56, 1.24, 32.91], [3.79, 3.27, 54.59], [0.47, 1.29, 54.59]], "relaxed_positions_A": [[1.71, 11.59, 7.05], [3.16, 13.8, 6.85], [0.35, 0.22, 8.09], [2.86, 9.39, 7.57], [4.82, 12.49, 8.05], [1.17, 8.07, 9.11], [2.42, 14.98, 8.86], [5.26, 2.16, 9.22], [3.48, 10.89, 9.39], [4.89, 5.96, 9.53], [0.49, 13.81, 9.83], [1.85, 3.29, 10.08], [0.07, 10.02, 10.47], [3.17, 7.16, 10.74], [4.32, 0.04, 10.83], [1.68, 11.9, 11.46], [0.38, 4.74, 11.44], [2.81, 1.98, 11.88], [4.46, 8.67, 12.19], [3.26, 13.89, 12.33], [2.16, 5.94, 12.58], [0.95, 0.75, 12.81], [2.58, 9.9, 12.99], [5.04, 12.63, 13.4], [3.77, 3.96, 13.52], [1.07, 7.92, 14.09], [2.34, 15.1, 14.21], [5.28, 1.98, 14.61], [3.65, 11.14, 14.79], [4.86, 5.94, 15.03], [0.54, 13.87, 15.28], [1.75, 3.22, 15.51], [0.12, 9.9, 15.69], [3.06, 7.18, 16.1], [4.33, 0.0, 16.22], [1.63, 11.88, 16.79], [0.36, 4.71, 16.91], [2.82, 1.98, 17.31], [4.45, 8.67, 17.49], [3.24, 13.86, 17.73], [2.16, 5.94, 17.98], [0.95, 0.75, 18.21], [2.58, 9.9, 18.39], [5.04, 12.63, 18.8], [3.77, 3.96, 18.92], [1.07, 7.92, 19.49], [2.34, 15.1, 19.61], [5.28, 1.98, 20.01], [3.65, 11.14, 20.19], [4.86, 5.94, 20.43], [0.54, 13.87, 20.68], [1.75, 3.22, 20.91], [0.12, 9.9, 21.09], [3.06, 7.18, 21.5], [4.33, 0.0, 21.62], [1.63, 11.88, 22.19], [0.36, 4.71, 22.31], [2.82, 1.98, 22.71], [4.45, 8.67, 22.89], [3.24, 13.86, 23.13], [2.16, 5.94, 23.38], [0.95, 0.75, 23.61], [2.58, 9.9, 23.79], [5.04, 12.63, 24.2], [3.77, 3.96, 24.32], [1.07, 7.92, 24.89], [2.34, 15.1, 25.01], [5.28, 1.98, 25.41], [3.65, 11.14, 25.59], [4.77, 5.98, 25.8], [0.57, 13.82, 26.08], [1.76, 3.23, 26.25], [0.08, 9.86, 26.54], [2.97, 7.22, 26.92], [4.34, 15.77, 26.95], [1.64, 11.75, 27.65], [0.38, 4.76, 27.62], [2.81, 1.96, 28.04], [4.42, 8.58, 28.35], [3.26, 13.71, 28.55], [1.91, 6.17, 28.84], [0.88, 0.72, 28.8], [2.63, 9.82, 29.43], [5.08, 12.54, 29.66], [3.63, 4.26, 29.17], [2.27, 15.15, 30.22], [4.71, 4.15, 31.53], [4.31, 10.61, 31.0], [0.2, 14.26, 31.28], [5.25, 1.68, 30.97], [2.82, 7.32, 53.39], [1.45, 5.33, 53.39], [0.13, 5.33, 51.35], [4.14, 7.31, 51.35], [2.82, 7.31, 49.31], [1.44, 5.33, 49.3], [0.12, 5.33, 47.26], [4.14, 7.31, 47.26], [2.82, 7.31, 45.21], [1.44, 5.33, 45.21], [0.12, 5.33, 43.17], [4.14, 7.31, 43.17], [2.82, 7.31, 41.12], [1.44, 5.33, 41.12], [0.12, 5.33, 39.07], [4.14, 7.31, 39.07], [2.83, 7.31, 36.98], [1.41, 5.38, 37.01], [0.03, 5.41, 34.98], [3.85, 7.32, 34.73], [2.81, 7.09, 32.16], [1.21, 5.19, 32.86], [3.8, 7.32, 54.58], [0.47, 5.33, 54.58], [2.82, 11.28, 53.39], [1.45, 9.3, 53.39], [0.13, 9.29, 51.35], [4.14, 11.27, 51.35], [2.82, 11.27, 49.31], [1.44, 9.29, 49.3], [0.12, 9.29, 47.26], [4.14, 11.27, 47.26], [2.82, 11.27, 45.21], [1.44, 9.29, 45.21], [0.12, 9.29, 43.17], [4.14, 11.27, 43.17], [2.82, 11.27, 41.12], [1.44, 9.29, 41.12], [0.12, 9.29, 39.07], [4.14, 11.27, 39.07], [2.83, 11.22, 37.01], [1.4, 9.25, 37.0], [0.02, 9.2, 34.93], [4.14, 11.26, 34.94], [2.8, 11.15, 32.85], [1.61, 9.03, 33.1], [3.8, 11.28, 54.58], [0.47, 9.29, 54.58], [2.82, 15.24, 53.39], [1.45, 13.26, 53.39], [0.13, 13.25, 51.35], [4.14, 15.24, 51.35], [2.82, 15.23, 49.31], [1.44, 13.25, 49.3], [0.12, 13.25, 47.26], [4.14, 15.23, 47.26], [2.82, 15.23, 45.21], [1.44, 13.25, 45.21], [0.12, 13.25, 43.17], [4.14, 15.23, 43.17], [2.82, 15.23, 41.12], [1.44, 13.25, 41.12], [0.12, 13.25, 39.07], [4.14, 15.23, 39.07], [2.86, 15.23, 37.02], [1.51, 13.22, 37.07], [0.19, 13.21, 35.05], [4.35, 15.27, 35.06], [2.93, 15.24, 33.13], [1.55, 13.24, 33.03], [3.8, 15.24, 54.58], [0.47, 13.25, 54.58], [2.82, 3.35, 53.39], [1.45, 1.37, 53.39], [0.13, 1.37, 51.35], [4.14, 3.35, 51.35], [2.82, 3.35, 49.31], [1.44, 1.37, 49.3], [0.12, 1.37, 47.26], [4.14, 3.35, 47.26], [2.82, 3.35, 45.21], [1.44, 1.37, 45.21], [0.12, 1.37, 43.17], [4.14, 3.35, 43.17], [2.82, 3.35, 41.12], [1.44, 1.37, 41.12], [0.12, 1.37, 39.07], [4.14, 3.35, 39.07], [2.79, 3.38, 37.07], [1.49, 1.37, 37.08], [0.28, 1.45, 35.01], [4.16, 3.37, 35.1], [2.9, 3.41, 33.05], [1.53, 1.35, 32.89], [3.8, 3.36, 54.58], [0.47, 1.37, 54.58]], "largest_force_eV_per_A": 0.079}, "notes_on_the_results": {"warnings": ["MgAs₄'s bare levels, and so the dipole, are those of its partly filled plane, and may be far from a real surface's. So may the line-up, where the crystals hardly bond.", "Alone, the slab of Ge has states deep in its gap, as a face that isn't fully reconstructed does. Its bare levels, the dipole and the work may therefore be far from a real surface's, and so may the line-up where the crystals hardly bond.", "The joined cell has rearranged, moving an atom of Mg in MgAs₄ by 2.4 Å, and another search could end elsewhere."], "why_null": "Values of bare_ionisation_energy_eV and bare_electron_affinity_eV that aren't known to be sound are left out."}, "run_times": ["structure search with the learned potential PET-MAD and D3 (186 atoms): 462 s on 16 vCPUs (Intel Xeon).", "r²SCAN+rVV10 potentials and edges of a bulk crystal in our DFT code, 2 runs (2 to 20 atoms): 3 to 9 s each on 16 vCPUs (AMD EPYC).", "HSE06 band edges of a bulk crystal in our DFT code, 2 runs (2 to 20 atoms): 4 to 27 s each on 16 vCPUs (AMD EPYC).", "r²SCAN+rVV10 relaxation of a slab in our DFT code, 5 runs (90 to 186 atoms): 158 to 1,995 s each on 16 vCPUs (AMD EPYC, Intel Xeon).", "r²SCAN+rVV10 single point of a slab in our DFT code, 5 runs (90 to 186 atoms): 62 to 466 s each on 16 vCPUs (Intel Xeon).", "HSE06 band edges of MgAs₄, at listed points and over the zone, in our DFT code (20 atoms): 28 s on 16 vCPUs (AMD EPYC).", "HSE06 band edges of Ge, at listed points and over the zone, in our DFT code (2 atoms): 8 s on 16 vCPUs (AMD EPYC)."]}